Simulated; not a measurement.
{"property": "wetting of a surface by a metal: the energies of its first pseudomorphic layers", "metal": "Zn", "substrate": "Ag(100)", "series": ["Whole layers on Ag(100), by the metal", "Whole layers of Zn, by the substrate"], "slab": "The slab was cut from the bulk crystal, and its lowest 2 atoms are held. Its cell has 9 atoms.", "method": "Plane-wave PAW DFT, with a dipole correction, a 17×17 k-mesh and 0.15 eV of Gaussian smearing, from which the energies are extrapolated to none. r²SCAN+rVV10 (cutoff 450 eV) chose the structures. PBEsol (420 eV), rev-vdW-DF2 (420 eV) and RPBE (420 eV) relaxed those again wherever they give a value, with no wider search. Each of these has its own lattice constant. In the DFT code each final energy had a search for lower electronic states with collinear spins, which doesn't try every magnetic order. There is no spin–orbit, zero-point or thermal term, and no vibrations were calculated. The free atom is in each method's lowest state, which needn't be the real atom's.", "search": "Each layer has one atom in the face's smallest cell. It was relaxed from each deep hollow of the best stack so far. Each method then relaxed the best again from a shifted start with no symmetry, while the other places may be saddles. The buried layer began as the first, with its atom and the substrate's top one swapped. The face's smallest cell allows nothing with a longer period, such as a slightly denser or looser layer, a dislocation, a ripple, or an alloy or antiferromagnetic order within a layer, any of which could lie lower. The clean face is unreconstructed too, which favours wetting where the real one reconstructs.", "definitions": "A layer's energy is the best stack's with it less the best without it, for each atom, over the unstrained bulk metal. If the first is negative, a whole layer is lower than large islands on this bare surface, so the metal wets it in equilibrium. If it's positive, this pseudomorphic layer alone doesn't wet.", "known_errors": "This method missed our own mark against measurements. In r²SCAN+rVV10 the first layer's sign gave the observed growth in 29 of 35 pairs, and wrongly said 'wets' in 1 and 'does not wet' in 5, while guessing that metals alone are wetted gets 29. Most of the latter misses are cobalt's. Real growth needn't be in equilibrium, and no nitride or carbide was among those pairs. On twelve of their own faces, metals' layers, which should be zero, were within 0.04 eV of it (about 1% of their cohesive energies). The smallest cell can hold a layer that isn't stable. Growing a stack layer by layer can miss a lower one. ", "layers'_energies_over_the_bulk_metal_eV": {"layer 1": {"r²SCAN+rVV10": 0.04, "PBEsol": 0.0, "rev-vdW-DF2": -0.03, "RPBE": 0.05}, "layer 2": {"r²SCAN+rVV10": -0.04, "PBEsol": -0.03, "rev-vdW-DF2": -0.02, "RPBE": -0.02}, "layer 3": {"r²SCAN+rVV10": 0.05, "PBEsol": 0.04, "rev-vdW-DF2": 0.03, "RPBE": 0.03}}, "agreement_on_the_sign": {"layer 1": "too close to tell, as a value is within 0.04 eV of zero", "layer 2": "too close to tell, as a value is within 0.04 eV of zero", "layer 3": "too close to tell, as a value is within 0.04 eV of zero"}, "first_layer's_change_of_the_surface_energy_J_per_m2": {"r²SCAN+rVV10": 0.09, "PBEsol": -0.01, "rev-vdW-DF2": -0.05, "RPBE": 0.1}, "first_layer's_binding_against_free_atoms_eV": {"r²SCAN+rVV10": 1.64, "PBEsol": 1.59, "rev-vdW-DF2": 1.13, "RPBE": 0.69}, "first_layer_buried_under_the_substrate's_top_layer_over_lying_on_it_eV": {"r²SCAN+rVV10": -0.15, "PBEsol": -0.18, "rev-vdW-DF2": -0.12, "RPBE": -0.18}, "free_atom's_unpaired_electrons": {"r²SCAN+rVV10": 0.0, "PBEsol": 0.0, "rev-vdW-DF2": 0.0, "RPBE": 0.0}, "bulk_metal_cohesive_energy_eV": {"r²SCAN+rVV10": 1.69, "PBEsol": 1.58, "rev-vdW-DF2": 1.1, "RPBE": 0.74}, "in_r²SCAN+rVV10": {"surface_cell_ang": [[2.883, 0.0], [0.0, 2.883]], "bulk_metal": "hcp, with a = 2.594 Å and c = 4.880 Å", "principal_strains_of_the_layers_percent": {"against bcc (100) at the same volume per atom": [-5.6, -5.6]}, "clean_slab": {"work_function_eV": 4.29}, "with 1 layer": {"neighbours_beneath_from_the_first_layer_up": ["4 Ag at 2.73 Å, and straight above Ag at a depth of 3.87 Å"], "bader_charges_from_the_first_layer_up_e": [0.13], "Hirshfeld_moments_from_the_first_layer_up_muB": [0.0], "work_function_eV": 4.17, "atoms_ang": ["Ag 0.000 0.000 2.000", "Ag 1.441 1.441 4.038", "Ag 0.000 0.000 6.085", "Ag 1.441 1.441 8.130", "Ag 0.000 0.000 10.171", "Ag 1.441 1.441 12.213", "Ag 0.000 0.000 14.255", "Ag 1.441 1.441 16.300", "Ag 0.000 0.000 18.360", "Zn 1.441 1.441 20.168"]}, "with 2 layers": {"neighbours_beneath_from_the_first_layer_up": ["4 Ag at 2.73 Å, and straight above Ag at a depth of 3.89 Å", "4 Zn at 2.58 Å, and straight above Ag at a depth of 3.41 Å"], "bader_charges_from_the_first_layer_up_e": [0.11, 0.0], "Hirshfeld_moments_from_the_first_layer_up_muB": [0.0, 0.0], "work_function_eV": 4.03, "atoms_ang": ["Ag 0.000 0.000 2.000", "Ag 1.441 1.441 4.038", "Ag -0.001 -0.001 6.083", "Ag 1.440 1.440 8.127", "Ag -0.002 -0.002 10.167", "Ag 1.439 1.439 12.207", "Ag -0.003 -0.003 14.248", "Ag 1.439 1.439 16.288", "Ag -0.003 -0.003 18.352", "Zn 1.439 1.439 20.174", "Zn 2.880 2.880 21.762"]}, "with 3 layers": {"neighbours_beneath_from_the_first_layer_up": ["4 Ag at 2.74 Å, and straight above Ag at a depth of 3.90 Å", "4 Zn at 2.65 Å, and straight above Ag at a depth of 3.54 Å", "4 Zn at 2.63 Å, and straight above Zn at a depth of 3.36 Å"], "bader_charges_from_the_first_layer_up_e": [0.14, -0.04, 0.01], "Hirshfeld_moments_from_the_first_layer_up_muB": [0.0, 0.0, 0.0], "work_function_eV": 4.15, "atoms_ang": ["Ag 0.000 0.000 2.000", "Ag 1.441 1.441 4.038", "Ag 0.000 0.000 6.086", "Ag 1.441 1.441 8.134", "Ag -0.001 -0.001 10.175", "Ag 1.440 1.440 12.215", "Ag -0.001 -0.001 14.257", "Ag 1.440 1.440 16.298", "Ag -0.001 -0.001 18.365", "Zn 1.440 1.440 20.202", "Zn 2.881 2.881 21.903", "Zn 4.323 4.323 23.566"]}, "with the buried layer": {"top_atoms_ang": ["Ag 0.000 0.000 14.260", "Ag 1.441 1.441 16.329", "Zn 0.000 0.000 18.156", "Ag 1.441 1.441 19.920"]}}, "run_times": ["r²SCAN+rVV10 relaxation of a bulk metal in the DFT code, 2 runs (1 to 2 atoms): 8 to 10 s each on 8 vCPUs (AMD EPYC).", "r²SCAN+rVV10 relaxation of a clean slab (9 atoms): 79 s on 16 vCPUs (AMD EPYC).", "r²SCAN+rVV10 relaxation of whole layers, with the search for lower states, in the DFT code, 4 runs (10 to 12 atoms): 129 to 242 s each on 8 vCPUs (AMD EPYC).", "r²SCAN+rVV10 relaxation of whole layers from a shifted start, with no symmetry, in the DFT code, 8 runs (10 to 12 atoms): 74 to 168 s each on 8 vCPUs (AMD EPYC).", "PBEsol relaxation of a bulk metal in the DFT code, 2 runs (1 to 2 atoms): 8 s each on 8 vCPUs (AMD EPYC).", "PBEsol relaxation of a clean slab (9 atoms): 8 s on 16 vCPUs (AMD EPYC).", "PBEsol relaxation of whole layers, with the search for lower states, in the DFT code, 4 runs (10 to 12 atoms): 79 to 101 s each on 8 vCPUs (AMD EPYC).", "PBEsol relaxation of whole layers from a shifted start, with no symmetry, in the DFT code, 4 runs (10 to 12 atoms): 56 to 99 s each on 8 vCPUs (AMD EPYC).", "rev-vdW-DF2 relaxation of a bulk metal in the DFT code, 2 runs (1 to 2 atoms): 6 to 12 s each on 8 vCPUs (AMD EPYC).", "rev-vdW-DF2 relaxation of a clean slab (9 atoms): 9 s on 16 vCPUs (AMD EPYC).", "rev-vdW-DF2 relaxation of whole layers, with the search for lower states, in the DFT code, 4 runs (10 to 12 atoms): 97 to 177 s each on 8 vCPUs (AMD EPYC).", "rev-vdW-DF2 relaxation of whole layers from a shifted start, with no symmetry, in the DFT code, 4 runs (10 to 12 atoms): 46 to 86 s each on 8 vCPUs (AMD EPYC).", "RPBE relaxation of a bulk metal in the DFT code, 2 runs (1 to 2 atoms): 8 s each on 8 vCPUs (AMD EPYC).", "RPBE relaxation of a clean slab (9 atoms): 9 s on 16 vCPUs (AMD EPYC).", "RPBE relaxation of whole layers, with the search for lower states, in the DFT code, 4 runs (10 to 12 atoms): 77 to 183 s each on 8 vCPUs (AMD EPYC).", "RPBE relaxation of whole layers from a shifted start, with no symmetry, in the DFT code, 4 runs (10 to 12 atoms): 52 to 87 s each on 8 vCPUs (AMD EPYC).", "r²SCAN+rVV10 single point of a clean slab, with the search for lower states, in the DFT code (9 atoms): 64 s on 16 vCPUs (AMD EPYC).", "r²SCAN+rVV10 states of a free atom in the DFT code (1 atoms): 23 s on 8 vCPUs (AMD EPYC).", "PBEsol single point of a clean slab, with the search for lower states, in the DFT code (9 atoms): 35 s on 16 vCPUs (AMD EPYC).", "PBEsol states of a free atom in the DFT code (1 atoms): 11 s on 8 vCPUs (AMD EPYC).", "rev-vdW-DF2 single point of a clean slab, with the search for lower states, in the DFT code (9 atoms): 39 s on 16 vCPUs (AMD EPYC).", "rev-vdW-DF2 states of a free atom in the DFT code (1 atoms): 14 s on 8 vCPUs (AMD EPYC).", "RPBE single point of a clean slab, with the search for lower states, in the DFT code (9 atoms): 39 s on 16 vCPUs (AMD EPYC).", "RPBE states of a free atom in the DFT code (1 atoms): 7 s on 8 vCPUs (AMD EPYC)."]}